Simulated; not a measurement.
{"property": "segregation of a dopant, solute or vacancy to a planar fault", "host": "Au", "host_structure": "fcc", "fault": "intrinsic stacking fault on (1 1 1)", "guest": "interstitial H", "series": ["Interstitials at the intrinsic stacking fault on (1 1 1) in fcc Au"], "definition": "A segregation energy is that of the cell with the guest at a site, less that with it at the reference, 11.3 Å from the fault's middle. A negative one means that the fault binds the guest.", "method": "r²SCAN in VASP 6.6.1, with plane waves and PAW, in a fixed periodic cell of 132 sites, in which the faults lie 26 Å apart and the guest 10.1 Å from its images. The learned potential PET-MAD, which knows no charge, relaxed 11 starts, in the empty spheres near the fault and far from it. r²SCAN relaxed every atom from 6 starts, among them the potential's lowest forms, with no shake to break a start's symmetry. It took the PAW files Au and H, and our own optimiser moved the atoms. Any Bader charges are critic2's, on VASP's grid, and any moments are within the PAW spheres. The plane waves had a cutoff of 350 eV, with Gaussian smearing of 0.2 eV, and energies are taken to zero width. It was relaxed on 4×4×1 k-points, and its energy is on 6×6×2. Each final structure was run with and without spin, on the coarser mesh, and the lower state kept. PBEsol and RPBE repeated the main sites as single points on r²SCAN's structures, at 350 and 350 eV. The structures were scaled by 0.989 for PBEsol and 1.017 for RPBE, which brings the pure host to that functional's own volume. There is no spin–orbit coupling, and no vibration or temperature. Neighbours are listed out to 3.56 Å, or to 1.22 times the nearest one's distance if that is more. The clean fault's and the perfect crystal's values are from smaller cells, with their own meshes and cutoffs.", "known_errors": "These segregation energies haven't been checked against measurements. Wider or longer cells, or denser k-meshes, moved the energies of ten substitutional solutes in nonmagnetic elemental metals by 0.005 eV (5%) on average, and at most by 0.02. Larger cells weren't tried in compounds. A search with three times the starts and no symmetry changed one of 13 cases drawn at random, none of them an interstitial, by over 0.01 eV. That was Ni in TiN, by 0.06, which can leave its site in several directions. A metal's expansion is an estimate, corrected by the finer mesh's stress and a guessed stiffness, and can differ by 0.05 Å from its relaxed structure's. Any checks and tests that are quoted were made in another program, our DFT code, on like cells. On six nonmagnetic solutes in metals, the two programs' segregation energies differed on average by 0.005 eV (6%) in r²SCAN, and 0.006 (9%) in PBEsol and RPBE.", "segregation_energy_on_the_lowest_site_found_in_the_fault's_own_layers_eV": {"r2SCAN": -0.034, "PBEsol": -0.043, "RPBE": -0.028}, "agreement": "The methods agree on the sign. They span 0.015, or 43% of their mean size.", "sites": [{"height_ang": -1.16, "segregation_energy_eV": {"r2SCAN": -0.033}, "r2SCAN": {"neighbours_ang": "3 Au at 1.812, 3 Au at 2.927, 3 Au at 2.981, 3 Au at 3.351", "bader_charge_e": 0.0, "segregation_on_the_coarser_mesh_eV": -0.043}}, {"height_ang": 2.97, "segregation_energy_eV": {"r2SCAN": -0.034, "PBEsol": -0.043, "RPBE": -0.028}, "r2SCAN": {"neighbours_ang": "1 Au at 1.890, 3 Au at 1.901, 9 Au at 3.424, 3 Au at 3.460", "bader_charge_e": 0.0, "segregation_on_the_coarser_mesh_eV": -0.039}}, {"height_ang": 4.18, "segregation_energy_eV": {"r2SCAN": -0.016}, "r2SCAN": {"neighbours_ang": "3 Au at 1.892, 1 Au at 1.910, 3 Au at 3.417, 3 Au at 3.432, 6 Au at 3.439", "bader_charge_e": 0.0, "segregation_on_the_coarser_mesh_eV": -0.022}}, {"height_ang": 11.34, "role": "the reference", "stands_at_eV": 0.0, "r2SCAN": {"neighbours_ang": "3 Au at 1.895, 1 Au at 1.907, 1 Au at 3.409, 2 Au at 3.417, 2 Au at 3.426, 5 Au at 3.435, 2 Au at 3.439", "bader_charge_e": 0.0}}, {"height_ang": -12.52, "segregation_energy_eV": {"r2SCAN": 0.001}, "r2SCAN": {"neighbours_ang": "4 Au at 1.896, 9 Au at 3.424, 3 Au at 3.448", "bader_charge_e": 0.0, "segregation_on_the_coarser_mesh_eV": 0.001}}], "relaxation_volume_at_the_reference_from_the_cell's_pressure_r2SCAN_ang3": 4.8, "clean_fault_r2SCAN": {"energy_mJ_per_m2": 30.9, "expansion_along_the_normal_ang": 0.04, "volume_for_each_site_ang3": 17.6}, "perfect_crystal_r2SCAN": {"space_group": "Fm-3m (225)", "unstrained_cell_to_which_the_indices_refer": {"a_ang": 4.127, "b_ang": 4.127, "c_ang": 4.127, "alpha": 90.0, "beta": 90.0, "gamma": 90.0}, "bulk_modulus_at_fixed_shape_and_sites_GPa": 155}, "structures_r2SCAN": {"about": "The atoms are those nearest the guest, in Å from it, with z along the fault's normal.", "cell_ang": [[8.754, -5.054, 0.0], [0.0, 10.108, 0.0], [0.0, 0.0, 26.255]], "at_a_height_of_2.97_ang": ["H 0.000 0.000 0.000", "Au 0.000 0.000 -1.890", "Au -1.544 -0.892 0.658", "Au 0.000 1.783 0.658", "Au 1.544 -0.892 0.658", "Au 1.462 2.533 -1.779", "Au 2.925 0.000 -1.779", "Au -1.463 -2.533 -1.779", "Au 1.463 -2.533 -1.779", "Au -2.925 0.000 -1.779", "Au -1.462 2.533 -1.779", "Au 2.916 1.684 0.627", "Au 0.000 -3.367 0.627", "Au -2.916 1.684 0.627", "Au -1.460 0.843 3.021", "Au 0.000 -1.686 3.021", "Au 1.460 0.843 3.021", "Au -1.466 4.232 0.626", "Au 2.932 -3.386 0.626", "Au -1.470 -0.849 -4.205", "Au 0.000 1.697 -4.205", "Au 1.470 -0.849 -4.205", "Au -2.934 -1.694 3.033", "Au 2.934 -1.694 3.033", "Au 0.000 3.387 3.033", "Au 4.374 2.525 -1.774", "Au 0.000 -5.051 -1.774", "Au -4.374 2.525 -1.774", "Au 2.916 1.684 -4.182", "Au 0.000 -3.367 -4.182"], "at_the_reference": ["H 0.000 0.000 0.000", "Au -0.005 -1.787 -0.632", "Au 1.545 0.897 -0.632", "Au -1.548 0.894 -0.629", "Au -0.007 0.004 1.907", "Au 2.907 -1.678 -0.595", "Au -0.003 3.365 -0.597", "Au -2.915 -1.680 -0.597", "Au 1.453 -2.528 1.800", "Au 2.916 0.005 1.800", "Au -1.468 -2.529 1.800", "Au 1.457 -0.841 -2.994", "Au 1.456 2.536 1.800", "Au -1.461 -0.841 -2.995", "Au -0.002 1.686 -2.995", "Au -1.468 2.535 1.801", "Au -2.930 0.004 1.801", "Au 1.462 -4.234 -0.596", "Au -2.939 3.387 -0.595", "Au -2.937 1.696 -3.004", "Au 2.935 1.697 -3.007", "Au -0.002 -3.390 -3.007", "Au 1.463 -0.845 4.208", "Au -1.478 -0.845 4.209", "Au -0.007 1.703 4.209", "Au 4.366 -2.521 1.795", "Au 4.367 -0.833 -2.986", "Au 2.905 -3.365 -2.986", "Au -2.908 -3.366 -2.988", "Au -1.465 4.201 -2.987"]}, "run_times": ["r²SCAN relaxation of the perfect crystal, in VASP (1 atoms): 424 s on 16 vCPUs (AMD EPYC).", "r²SCAN relaxation of a fault, with single points of it and of the perfect crystal, in VASP (11 atoms): 1,993 s on 32 vCPUs (AMD EPYC).", "a search of a guest's sites and forms on the learned potential PET-MAD (132 atoms): 49 s on 16 vCPUs (AMD EPYC).", "r²SCAN runs of the wide cell without a guest, in VASP, 2 runs (132 atoms): 4,479 to 7,513 s each on 32 vCPUs (AMD EPYC).", "r²SCAN relaxation and single point of a guest at one site, in VASP, 6 runs (133 atoms): 5,777 to 19,672 s each on 32 vCPUs (AMD EPYC).", "PBEsol search for the perfect crystal's volume, in VASP (1 atoms): 59 s on 16 vCPUs (Intel Xeon).", "PBEsol single points on r²SCAN's structures, in VASP, 2 runs (133 atoms): 3,441 to 8,305 s each on 32 vCPUs (AMD EPYC).", "RPBE search for the perfect crystal's volume, in VASP (1 atoms): 77 s on 16 vCPUs (Intel Xeon).", "RPBE single points on r²SCAN's structures, in VASP, 2 runs (133 atoms): 5,213 to 6,416 s each on 32 vCPUs (AMD EPYC)."]}